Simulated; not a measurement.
{"formula": "LaFeN3", "space_group": "P-1", "property": "altermagnetism and spin splitting", "method": {"name": "r²SCAN", "program": "dft", "known_error": "Its classing of a given order agreed with a second analysis for all 137 antiferromagnets in our tests, so it is as sure as the calculated order and structure."}, "notes": ["These values belong to the calculated collinear order, which may well not be the real one, and another order would have others.", "The remaining notes are on the crystal's structure and ground state.", "r²SCAN can give a metal moments that are too large, or that the real one lacks, and can choose the wrong order."], "caution": "The crystal's structure or ground state is in some doubt; see the notes after the results.", "structure": {"cell": {"a": 4.065, "b": 5.432, "c": 6.404, "alpha": 72.73, "beta": 82.2, "gamma": 79.83}, "sites": [["La", "2i", 0.2243, 0.1717, 0.2332], ["Fe", "2i", 0.3606, 0.3914, 0.6682], ["N", "2i", 0.0026, 0.2925, 0.8445], ["N", "2i", 0.3, 0.7291, 0.0871], ["N", "2i", 0.3612, 0.7465, 0.5422]], "relaxed_in": "r²SCAN", "starting_structure": "a guess, made by putting other elements into another crystal's structure, and relaxing or resizing it with learned potentials"}, "values": {"is_altermagnet": false, "largest_spin_moment_within_a_sphere_μB": 2.29}, "ground_state": {"method": "r²SCAN", "program": "dft", "energy_above_hull_meV_per_atom": 150, "magnetic_order": "antiferromagnetic"}, "notes_on_the_results": {"notes": ["In the calculated order, spins are opposed in all of the Fe–Fe pairs at 2.37 Å. The real crystal's pattern can be another.", "It isn't an altermagnet, since a translation takes one spin's atoms to the other's, which makes the two spins' bands the same at every k-point. None of the orders that were searched is one.", "The remaining notes are on the crystal's structure and ground state.", "The crystal's relaxation began in space group C2/m with 10 atoms in the primitive cell, and didn't keep that symmetry.", "The pattern of the opposed spins is in doubt, since the order that was lowest in rougher runs seems to lack a change of structure by which the ground state gained.", "Against the structure on which the magnetic orders were first compared, the lowest one's relaxation strains the crystal by up to 13.3% and shifts atoms by up to 0.45 Å.", "The ground state's bands, in r²SCAN, touch or overlap only slightly, and that functional can close a real gap."]}}